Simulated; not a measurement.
{"material": "P-3m1 Ag₂BaS₂(0001) on Fm-3m AgCl(111)", "family": "junctions of semiconductors and insulators", "design": {"substrate": "AgCl", "film": "Ag2BaS2", "fit": 1}, "method": "One abrupt interface between two stoichiometric slabs in vacuum, at 0 K, with the film strained to the substrate. Indices are on the axes of each space group's standard setting. Each crystal was relaxed beforehand in r²SCAN+rVV10 in VASP. The learned potential PET-MAD ranked its faces and endings, and with D3 chose the arrangement, and but for magnetic metals and some other magnets set the film's thinning and inner displacements and each slab's far face, which DFT holds as they are. r²SCAN+rVV10 in our DFT code (PAW, 480 eV, dipole correction) relaxed up to 6 Å on each side of the interface, and the same atoms of each slab alone, for up to three pairs of endings. The values are those of the pair with the highest work of separation less the cost of its two cuts, which is the potential's less what the bare slabs gain in DFT. Band edges are those of the unstrained bulk crystals in HSE06, plus any spin–orbit shift from r²SCAN in VASP, lined up by the atoms' potentials in each slab's middle, and followed to the interface along any field there.", "check_against_measurements": {"summary": "The valence offsets were compared with published measurements on 103 pairs, whatever face was measured, and the conduction offsets on 40, many of them derived from measured gaps. They were 0.91 and 0.93 eV off (root mean square). Half of the valence offsets were within 0.38 eV, but 19 missed by over 1 eV, and the worst by 3.9 eV. Sorted afterwards, those with a face that is said to be made neutral by a partly filled plane, or with a warning of a field, did no better than predicting no change, and those with a gap of over 6 eV were about 1.2 eV off. The work and the dipole are unchecked. About a fifth of the library was added after this comparison: most of its magnets, ordered alloys and semimetals, every crystal of over 24 atoms, and those with Pr, Nd or a noble gas.", "properties": {"valence offset": {"bar": "missed, with a mean error in a change of 0.92 eV, against a bar of 0.35 and 1.76 for predicting no change", "least_change_taken_as_resolved": "0.95 eV"}, "conduction offset": {"bar": "missed, with a mean error in a change of 0.70 eV, against a bar of 0.35 and 1.42 for predicting no change", "least_change_taken_as_resolved": "0.95 eV"}}}, "known_limit": "Our DFT code often warns that a k-mesh, which is shifted off Γ, lacks the crystal's symmetry. For 107 bulk crystals with that warning, the HSE06 gaps were within 0.1 eV of VASP's. Its effect on the slabs is untested.", "warnings": ["Nothing tests how far the two crystals would react in time, or whether this interface could be grown. Other faces, endings or oxygen contents can give very different values."], "caution": "Some of these results are doubtful; see the notes after them.", "substrate": {"formula": "AgCl", "space_group": "Fm-3m", "lattice_lengths_A": [5.502, 5.502, 5.502], "face": "(111)", "cells_in_the_ending": 4, "outer_planes_before_relaxing": "Ag₂, Cl₄ at 1.6 Å", "on_the_relaxed_bare_face": "each element's outermost atom lies at a depth of 0.0 Å for Cl and 0.6 Å for Ag", "hse06_gap_eV": 2.36, "r2scan_rvv10_gap_without_spin_orbit_coupling_eV": 1.42, "spin_orbit_coupling_included": true, "bare_ionisation_energy_eV": 6.86, "bare_electron_affinity_eV": 4.5}, "film": {"formula": "Ag2BaS2", "space_group": "P-3m1", "lattice_lengths_A": [4.353, 4.353, 7.203], "face": "(0001)", "cells_in_the_ending": 1, "outer_planes_before_relaxing": "Ag, S at 0.9 Å, Ba at 2.7 Å", "on_the_relaxed_bare_face": "each element's outermost atom lies at a depth of 0.0 Å for Ag, 0.4 Å for S and 2.3 Å for Ba", "note": "The lattice lengths are the unstrained crystal's, and the bare levels the strained film's.", "hse06_gap_eV": 1.99, "r2scan_rvv10_gap_without_spin_orbit_coupling_eV": 1.36, "spin_orbit_coupling_included": true, "bare_ionisation_energy_eV": 5.64, "bare_electron_affinity_eV": 3.65}, "fit": "3 cells of Ag₂BaS₂(0001) on 4 of AgCl(111), with [01-10] along [10-1], in 52.4 Å² and 116 atoms; the film is strained by +3.2% and +3.2% in the plane and −2.8% along its normal", "values": {"valence_offset_eV": 0.25, "conduction_offset_eV": -0.12, "work_of_separation_J_per_m2": 0.93, "shortest_distance_across_A": 2.41, "interface_dipole_eV": -0.96, "alignment": "between types I and II, as the two conduction edges are nearly level"}, "standard_errors": {}, "definitions": {"valence_offset_eV": "The film's valence edge less the substrate's.", "conduction_offset_eV": "The film's conduction edge less the substrate's.", "work_of_separation_J_per_m2": "The energy to part the interface into two relaxed slabs, with the film still strained.", "shortest_distance_across_A": "The shortest distance between an atom of the substrate and one of the film.", "interface_dipole_eV": "How far joining raises the film's levels against the substrate's, from where a common vacuum level puts them."}, "search": ["the learned potential PET-MAD, with D3's dispersion, relaxed 32 placings, and has a work of separation of 0.90 J/m² for this one", "AgCl(111) is made neutral by a partly filled outer plane, and ends, before relaxing and in 4 cells of its face, in Ag₂, Cl₄ at 1.6 Å", "Ag₂BaS₂ ends, before relaxing and in one cell of its face, in Ag, S at 0.9 Å, Ba at 2.7 Å"], "other_endings": [], "bonding": "shortest distance across 2.41 Å (S–Ag, the film's atom first); contacts within 1.17 times their covalent radii and 0.7 Å of both atoms' shortest: S–Ag 3.8 per nm² at 2.41–2.42 Å, Ag–Cl 5.7 per nm² at 2.49–2.87 Å, Ag–Ag 7.6 per nm² at 2.93–3.03 Å", "structure": {"cell_A": [[7.781, 0.0, 0.0], [-3.891, 6.739, 0.0], [0.0, 0.0, 61.44]], "symbols": "Ag Ag Cl Cl Cl Cl Ag Ag Ag Ag Cl Cl Cl Cl Ag Ag Ag Ag Cl Cl Cl Cl Ag Ag Ag Ag Cl Cl Cl Cl Ag Ag Ag Ag Cl Cl Cl Cl Ag Ag Ag Ag Cl Cl Cl Cl Ag Ag Ag Ag Cl Cl Cl Cl Ag Ag Ag S Ba S Ag Ag S Ba S Ag Ag S Ba S Ag Ag S Ba S Ag Ag S Ba S Ag Ag S Ba S Ag Ag S Ba S Ag Ag S Ba S Ag Ag S Ba S Ag Ag S Ba S Ag Ag S Ba S Ag Ag S Ba S Ag", "substrate_atoms": 56, "positions_from_the_learned_potential_A": [[2.07, 5.66, 6.72], [4.02, 2.29, 6.72], [0.01, 4.46, 7.16], [1.95, 1.09, 7.16], [4.42, 4.77, 6.66], [6.37, 1.4, 6.66], [-3.88, 6.73, 8.67], [-1.93, 3.36, 8.67], [-0.0, 6.71, 8.62], [1.94, 3.34, 8.62], [1.96, 5.63, 10.26], [3.91, 2.26, 10.26], [-1.95, 5.61, 10.34], [-0.0, 2.24, 10.34], [1.95, 1.12, 11.9], [-0.0, 4.49, 11.9], [5.84, 1.12, 11.9], [3.89, 4.49, 11.9], [-0.0, 0.0, 13.49], [-1.95, 3.37, 13.49], [3.89, 0.0, 13.49], [1.95, 3.37, 13.49], [3.89, 2.25, 15.07], [1.95, 5.62, 15.07], [-0.0, 2.25, 15.07], [-1.95, 5.62, 15.07], [1.95, 1.12, 16.66], [-0.0, 4.49, 16.66], [5.84, 1.12, 16.66], [3.89, 4.49, 16.66], [-1.95, 3.37, 18.25], [7.78, 0.0, 18.25], [1.95, 3.37, 18.25], [3.89, 0.0, 18.25], [3.89, 2.25, 19.84], [1.95, 5.62, 19.84], [-0.0, 2.25, 19.84], [-1.95, 5.62, 19.84], [-0.0, 4.49, 21.43], [1.95, 1.12, 21.43], [3.89, 4.49, 21.43], [5.84, 1.12, 21.43], [5.81, 3.37, 23.02], [-3.89, 6.74, 23.04], [1.95, 3.36, 23.01], [3.9, 0.02, 23.01], [1.97, 5.49, 24.62], [3.87, 2.27, 24.65], [-1.83, 5.66, 24.62], [-0.12, 2.28, 24.62], [0.01, 4.48, 26.25], [1.78, 1.23, 26.19], [4.08, 4.6, 26.24], [5.78, 0.94, 26.19], [4.03, 0.48, 27.88], [2.32, 2.95, 27.87], [2.59, 4.41, 54.78], [3.89, 2.17, 54.35], [5.19, 4.42, 52.48], [2.6, 4.42, 50.7], [3.89, 2.17, 49.83], [2.59, 4.42, 48.08], [3.89, 2.17, 47.23], [5.19, 4.42, 45.46], [2.6, 4.42, 43.68], [3.89, 2.17, 42.83], [2.59, 4.42, 41.08], [3.89, 2.17, 40.23], [5.19, 4.42, 38.46], [2.6, 4.42, 36.68], [3.89, 2.17, 35.83], [2.59, 4.42, 34.08], [3.9, 2.18, 33.23], [5.18, 4.39, 31.44], [2.56, 4.54, 29.67], [5.31, 3.22, 27.9], [-1.3, 6.66, 54.78], [0.0, 4.42, 54.35], [1.3, 6.66, 52.48], [-1.29, 6.66, 50.7], [0.0, 4.42, 49.83], [-1.3, 6.66, 48.08], [0.0, 4.42, 47.23], [1.3, 6.66, 45.46], [-1.29, 6.66, 43.68], [0.0, 4.42, 42.83], [-1.3, 6.66, 41.08], [0.0, 4.42, 40.23], [1.3, 6.66, 38.46], [-1.29, 6.66, 36.68], [0.0, 4.42, 35.83], [-1.3, 6.66, 34.08], [0.01, 4.42, 33.2], [1.28, 6.71, 31.43], [-1.36, 6.57, 29.66], [0.01, 4.43, 28.95], [6.49, 2.17, 54.78], [3.89, 6.66, 54.35], [1.3, 2.17, 52.48], [6.49, 2.17, 50.7], [3.89, 6.66, 49.83], [6.48, 2.17, 48.08], [3.89, 6.66, 47.23], [1.3, 2.17, 45.46], [6.49, 2.17, 43.68], [3.89, 6.66, 42.83], [6.48, 2.17, 41.08], [3.89, 6.66, 40.23], [1.3, 2.17, 38.46], [6.49, 2.17, 36.68], [3.89, 6.66, 35.83], [6.48, 2.17, 34.08], [3.9, 6.67, 33.2], [1.35, 2.18, 31.42], [-1.17, 2.16, 29.65], [3.91, 6.67, 28.8]], "relaxed_positions_A": [[2.07, 5.66, 6.72], [4.02, 2.29, 6.72], [0.01, 4.46, 7.16], [1.95, 1.09, 7.16], [4.42, 4.77, 6.66], [6.37, 1.4, 6.66], [-3.88, 6.73, 8.67], [-1.93, 3.36, 8.67], [-0.0, 6.71, 8.62], [1.94, 3.34, 8.62], [1.96, 5.63, 10.26], [3.91, 2.26, 10.26], [-1.95, 5.61, 10.34], [-0.0, 2.24, 10.34], [1.95, 1.12, 11.9], [0.0, 4.49, 11.9], [5.84, 1.12, 11.9], [3.89, 4.49, 11.9], [0.0, 0.0, 13.49], [-1.95, 3.37, 13.49], [3.89, 0.0, 13.49], [1.95, 3.37, 13.49], [3.89, 2.25, 15.07], [1.95, 5.62, 15.07], [0.0, 2.25, 15.07], [-1.95, 5.62, 15.07], [1.95, 1.12, 16.66], [0.0, 4.49, 16.66], [5.84, 1.12, 16.66], [3.89, 4.49, 16.66], [-1.95, 3.37, 18.25], [7.78, 0.0, 18.25], [1.95, 3.37, 18.25], [3.89, 0.0, 18.25], [3.89, 2.25, 19.84], [1.95, 5.62, 19.84], [0.0, 2.25, 19.84], [-1.95, 5.62, 19.84], [0.0, 4.49, 21.43], [1.95, 1.12, 21.43], [3.89, 4.49, 21.43], [5.84, 1.12, 21.43], [5.82, 3.36, 23.01], [-3.89, 6.73, 23.05], [1.96, 3.37, 23.01], [3.88, 0.01, 23.01], [1.96, 5.52, 24.62], [3.88, 2.26, 24.63], [-1.86, 5.65, 24.62], [-0.09, 2.27, 24.62], [0.01, 4.47, 26.21], [1.81, 1.22, 26.18], [4.07, 4.57, 26.22], [5.77, 0.95, 26.17], [4.03, 0.47, 27.87], [2.32, 2.96, 27.86], [2.6, 4.42, 54.76], [3.9, 2.18, 54.33], [5.19, 4.42, 52.46], [2.6, 4.42, 50.68], [3.9, 2.18, 49.81], [2.6, 4.42, 48.06], [3.9, 2.18, 47.21], [5.19, 4.42, 45.43], [2.6, 4.43, 43.66], [3.9, 2.18, 42.81], [2.6, 4.42, 41.06], [3.9, 2.18, 40.21], [5.19, 4.42, 38.43], [2.6, 4.43, 36.66], [3.9, 2.18, 35.8], [2.6, 4.42, 34.06], [3.9, 2.18, 33.21], [5.18, 4.39, 31.43], [2.55, 4.55, 29.66], [5.32, 3.21, 27.89], [-1.29, 6.67, 54.76], [0.01, 4.42, 54.33], [1.3, 6.67, 52.46], [-1.29, 6.67, 50.68], [0.0, 4.42, 49.81], [-1.29, 6.67, 48.06], [0.0, 4.43, 47.21], [1.3, 6.67, 45.43], [-1.29, 6.67, 43.66], [0.0, 4.42, 42.81], [-1.29, 6.67, 41.06], [0.0, 4.43, 40.21], [1.3, 6.67, 38.43], [-1.29, 6.67, 36.66], [0.0, 4.42, 35.8], [-1.29, 6.67, 34.06], [0.01, 4.43, 33.19], [1.28, 6.72, 31.42], [-1.37, 6.57, 29.65], [0.01, 4.44, 28.91], [6.49, 2.18, 54.76], [3.9, 6.67, 54.33], [1.3, 2.18, 52.46], [6.49, 2.18, 50.68], [3.9, 6.67, 49.81], [6.49, 2.18, 48.06], [3.9, 6.67, 47.21], [1.3, 2.18, 45.43], [6.49, 2.18, 43.66], [3.9, 6.67, 42.81], [6.49, 2.18, 41.06], [3.9, 6.67, 40.21], [1.3, 2.18, 38.43], [6.49, 2.18, 36.66], [3.9, 6.67, 35.8], [6.49, 2.18, 34.06], [3.9, 6.68, 33.18], [1.35, 2.19, 31.42], [-1.16, 2.17, 29.64], [3.9, 6.68, 28.82]], "largest_force_eV_per_A": 0.025}, "notes_on_the_results": {"warnings": ["AgCl's bare levels, and so the dipole, are those of its partly filled plane, and may be far from a real surface's. So may the line-up, where the crystals hardly bond.", "The joined cell has rearranged, moving an atom of Ag in Ag₂BaS₂ by 2.0 Å, and another search could end elsewhere.", "The crystals have begun to react or mix, and the values include that. These atoms have lost at least half of their shortest bonds to their own crystal, and are bonded to the other: 1 Ag of Ag₂BaS₂ (from S to Cl).", "Alone, the slab of AgCl has rearranged, moving an atom of Cl by 1.4 Å. Its bare levels are that slab's, and the work is measured against it."]}, "run_times": ["structure search with the learned potential PET-MAD and D3 (116 atoms): 196 s on 16 vCPUs (AMD EPYC).", "r²SCAN+rVV10 potentials and edges of a bulk crystal in our DFT code, 2 runs (2 to 5 atoms): 6 to 7 s each on 16 vCPUs (AMD EPYC, Intel Xeon).", "HSE06 band edges of a bulk crystal in our DFT code, 2 runs (2 to 5 atoms): 7 to 9 s each on 16 vCPUs (AMD EPYC, Intel Xeon).", "r²SCAN+rVV10 relaxation of a slab in our DFT code, 3 runs (56 to 116 atoms): 77 to 704 s each on 16 vCPUs (Intel Xeon).", "r²SCAN+rVV10 single point of a slab in our DFT code, 3 runs (56 to 116 atoms): 95 to 778 s each on 16 vCPUs (Intel Xeon)."]}